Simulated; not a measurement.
{"formula": "La2YSbO7", "space_group": "Imma", "property": "Bader charges", "method": {"name": "r²SCAN, with Bader's analysis of the density", "program": "our DFT code", "known_error": "In our tests on over 100 crystals, our DFT code's and VASP's mean charges of an element differed by 0.01 e in the median, and by about 0.3 e at most, in perchlorates, where our DFT code's match a calculation with all the electrons."}, "notes": ["Sites are numbered by element in the order of the structure's list, and are given only where an element's atoms differ by 0.05 e or more.", "A Bader charge is not an oxidation state: in a salt it's usually smaller, and in an alloy it also counts how the atoms share the space.", "Our own script averages the atoms' charges, and gives any maximum of the density on a bond between two like atoms of a non-metal or metalloid to those atoms.", "The values leave out spin–orbit coupling.", "The remaining notes are on the crystal's structure and ground state.", "The gap in r²SCAN is typically 20 to 30% too narrow, by our tests."], "structure": {"cell": {"a": 7.644, "b": 7.741, "c": 10.881}, "sites": [["La", "4a", 0, 0, 0], ["La", "4c", 0.25, 0.25, 0.25], ["Y", "4d", 0.25, 0.25, 0.75], ["Sb", "4b", 0, 0, 0.5], ["O", "4e", 0, 0.25, 0.1296], ["O", "4e", 0, 0.25, 0.4436], ["O", "4e", 0, 0.25, 0.857], ["O", "16j", 0.1899, 0.0252, 0.6231]], "relaxed_in": "r²SCAN", "starting_structure": "a guess, made by putting other elements into another crystal's structure, and relaxing or resizing it with learned potentials"}, "values": {"mean_charges_e": {"La": 2.17, "Y": 2.25, "Sb": 3.05, "O": -1.38}, "charges_of_unlike_sites_e": {"O1": -1.37, "O2": -1.35, "O3": -1.43, "O4": -1.37}, "mean_basin_volumes_Å3": {"La": 18.5, "Y": 12.5, "Sb": 9.2, "O": 14.6}}, "ground_state": {"method": "r²SCAN", "program": "our DFT code", "energy_above_hull_meV_per_atom": 0, "magnetic_order": "none"}, "run_times": {"this_property": ["Our DFT code, r²SCAN single point with Bader charges (22 atoms, 5×5×5 k-mesh): 35 s on 4 vCPUs (AMD EPYC)."]}}